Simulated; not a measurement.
{"series": "Guests in tetragonal Mo₂N, on the N site", "what_changes": "the guest", "about": "These values are gathered from the members' own records, and the series may have further members that aren't given here. A pair of members is compared in the methods that have both. The methods disagree on it if two put it in opposite orders, each by more than any stated margin, and it's otherwise too close to tell if one is within that margin. Signs are counted likewise. A percentage is null where the mean size is within the margin. Agreement between methods doesn't show that they're right.", "quantities": [{"quantity": "the solution energy from the guest's element, with the replaced atom going to its own pure element, in eV", "methods_and_checks": ["Calculated in the DFT code at 0 K, at r²SCAN's structures, which began from a learned potential's search. The other methods are single points. These solution energies haven't been checked against measurements."], "members": [{"member": "Be", "note": "Its own record lists a doubt.", "r²SCAN": 2.27, "PBEsol": 2.5, "RPBE": 1.57, "optB86b-vdW": 2.4}, {"member": "Al", "note": "Its own record lists a doubt.", "r²SCAN": 5.53, "PBEsol": 5.95, "RPBE": 4.78, "optB86b-vdW": 5.68}, {"member": "Si", "note": "Its own record lists a doubt.", "r²SCAN": 4.02, "PBEsol": 4.27, "RPBE": 3.28, "optB86b-vdW": 4.21}, {"member": "Mn", "note": "Its own record lists a doubt.", "r²SCAN": 4.72, "PBEsol": 4.7, "RPBE": 3.73, "optB86b-vdW": 4.48}, {"member": "Fe", "note": "Its own record lists a doubt.", "r²SCAN": 4.83, "PBEsol": 4.55, "RPBE": 3.68, "optB86b-vdW": 4.38}, {"member": "Co", "note": "Its own record lists a doubt.", "r²SCAN": 4.14, "PBEsol": 4.22, "RPBE": 3.3, "optB86b-vdW": 4.05}, {"member": "Ni", "note": "Its own record lists a doubt.", "r²SCAN": 3.82, "PBEsol": 4.12, "RPBE": 3.16, "optB86b-vdW": 3.95}, {"member": "Cu", "note": "Its own record lists a doubt.", "r²SCAN": 4.5, "PBEsol": 4.76, "RPBE": 3.86, "optB86b-vdW": 4.62}, {"member": "Zn", "note": "Its own record lists a doubt.", "r²SCAN": 4.93, "PBEsol": 5.2, "RPBE": 4.33, "optB86b-vdW": 5.06}, {"member": "Ga", "note": "Its own record lists a doubt.", "r²SCAN": 4.87, "PBEsol": 5.12, "RPBE": 4.25, "optB86b-vdW": 5.02}, {"member": "Ge", "note": "Its own record lists a doubt.", "r²SCAN": 4.75, "PBEsol": 4.92, "RPBE": 4.05, "optB86b-vdW": 4.84}, {"member": "Ru", "note": "Its own record lists a doubt.", "r²SCAN": 6.13, "PBEsol": 6.64, "RPBE": 5.36, "optB86b-vdW": 6.34}, {"member": "Rh", "note": "Its own record lists a doubt.", "r²SCAN": 5.68, "PBEsol": 6.16, "RPBE": 4.98, "optB86b-vdW": 5.89}, {"member": "Pd", "note": "Its own record lists a doubt.", "r²SCAN": 5.94, "PBEsol": 6.32, "RPBE": 5.22, "optB86b-vdW": 6.09}, {"member": "Ag", "note": "Its own record lists a doubt.", "r²SCAN": 7.58, "PBEsol": 7.81, "RPBE": 6.8, "optB86b-vdW": 7.6}, {"member": "Cd", "note": "Its own record lists a doubt.", "r²SCAN": 8.33, "PBEsol": 8.55, "RPBE": 7.61, "optB86b-vdW": 8.34}, {"member": "In", "note": "Its own record lists a doubt.", "r²SCAN": 8.58, "PBEsol": 8.94, "RPBE": 7.95, "optB86b-vdW": 8.73}, {"member": "Sn", "note": "Its own record lists a doubt.", "r²SCAN": 8.44, "PBEsol": 8.77, "RPBE": 7.66, "optB86b-vdW": 8.56}, {"member": "Sb", "note": "Its own record lists a doubt.", "r²SCAN": 8.31, "PBEsol": 8.59, "RPBE": 7.47, "optB86b-vdW": 8.41}, {"member": "Os", "note": "Its own record lists a doubt.", "r²SCAN": 6.89, "PBEsol": 7.43, "RPBE": 6.03, "optB86b-vdW": 7.06}, {"member": "Ir", "note": "Its own record lists a doubt.", "r²SCAN": 6.17, "PBEsol": 6.71, "RPBE": 5.4, "optB86b-vdW": 6.38}, {"member": "Pt", "note": "Its own record lists a doubt.", "r²SCAN": 5.85, "PBEsol": 6.37, "RPBE": 5.11, "optB86b-vdW": 6.09}, {"member": "Au", "note": "Its own record lists a doubt.", "r²SCAN": 7.15, "PBEsol": 7.53, "RPBE": 6.38, "optB86b-vdW": 7.29}, {"member": "Bi", "note": "Its own record lists a doubt.", "r²SCAN": 10.37, "PBEsol": 10.65, "RPBE": 9.54, "optB86b-vdW": 10.42}], "agreement": {"margin": 0.05, "PBEsol against r²SCAN": {"on_each_member's_sign": {"agree": 24, "disagree": 0}, "on_each_pair's_order": {"agree": 266, "disagree": 4, "too_close_to_tell": 6}, "mean_difference": 0.291, "mean_absolute_difference_as_percent_of_the_mean_size": 5.3, "mean_absolute_difference_in_changes_between_members_as_percent_of_their_mean_size": 9.2}, "RPBE against r²SCAN": {"on_each_member's_sign": {"agree": 24, "disagree": 0}, "on_each_pair's_order": {"agree": 266, "disagree": 3, "too_close_to_tell": 7}, "mean_difference": -0.762, "mean_absolute_difference_as_percent_of_the_mean_size": 12.7, "mean_absolute_difference_in_changes_between_members_as_percent_of_their_mean_size": 5.8}, "optB86b-vdW against r²SCAN": {"on_each_member's_sign": {"agree": 24, "disagree": 0}, "on_each_pair's_order": {"agree": 265, "disagree": 5, "too_close_to_tell": 6}, "mean_difference": 0.0871, "mean_absolute_difference_as_percent_of_the_mean_size": 2.5, "mean_absolute_difference_in_changes_between_members_as_percent_of_their_mean_size": 6.7}}}]}